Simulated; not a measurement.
{"formula": "Ti2CuAl3", "space_group": "R-3m", "property": "a calculation that gave no result", "of": {"calculation": "magnetocrystalline anisotropy", "settings": {"functional": "r2SCAN", "self-consistent": false}}, "method": {"name": "magnetocrystalline anisotropy, for the crystal as relaxed in r²SCAN", "program": "dft"}, "notes": ["The remaining notes are on the crystal's structure and ground state.", "r²SCAN can give a metal moments that are too large, or that the real one lacks, and can choose the wrong order."], "structure": {"cell": {"a": 5.152, "c": 11.84}, "sites": [["Ti", "6c", 0, 0, 0.379], ["Cu", "3a", 0, 0, 0], ["Al", "9d", 0.5, 0, 0.5]], "relaxed_in": "r²SCAN", "starting_structure": "a guess, made by putting other elements into another crystal's structure, and relaxing or resizing it with learned potentials"}, "ground_state": {"method": "r²SCAN", "program": "dft", "energy_above_hull_meV_per_atom": 0, "magnetic_order": "ferromagnetic"}, "notes_on_the_results": {"notes": ["The anisotropy is not settled, since the spins' response to spin–orbit coupling could not be solved."]}, "run_times": {"this_calculation": ["r²SCAN single point with force-theorem magnetic anisotropy, stopped by an error (6 atoms, 8×8×8 k-mesh, spin-polarised): 15 s on 16 vCPUs (AMD EPYC)."]}}